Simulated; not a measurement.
{"formula": "SrTi4(AsO4)6", "space_group": "R-3", "property": "orbital make-up of the electronic states", "method": {"name": "r²SCAN, with Löwdin's projections of the states", "program": "our DFT code", "known_error": "In our tests on 61 crystals, our DFT code and VASP agreed within 0.05 eV on a centre and 1 point on a share nine times in ten, but another choice of orbitals often changes a share by 10 to 60% of itself, and typically moves a centre by 0.1 eV, or by 0.3 for an early metal's d and 0.7 for a metal's p."}, "notes": ["Our DFT code projects the states on free atoms' orbitals, made orthogonal by Löwdin's method, and our own script averages over energy, so counts and shares are approximate.", "A shell's centre is the mean energy of the middle 80% of its filled states, over all its element's atoms, and its marks are the means around their 10% and 90% points. Its count includes its share of the bonds, so a formally empty shell has one too.", "What a shell has below the lowest energy that is counted, as in the 2s bands of N, O and F, is left out, so its count can be short.", "Energies are from the valence-band top, and states are counted down to −12 eV, or −17 for As 4s. A shell may have gaps between its marks, so its centre is a mean and needn't be a level. Weight in a distant band can pull a mark far out, and the centre too.", "The shares of the highest filled and the lowest empty state are means over any states that are degenerate with them. Those within 0.3 eV can differ, since a flatter band nearby can outweigh that state.", "The rest of the states lies in shells that aren't named, such as most elements' outer s, or in no orbital, as between the atoms. Most metals' empty p shells aren't projected on, so their neighbours' counts and shares take in part of that weight.", "The empty d shell of Sr is projected on for the shares, and not for the counts.", "The d shell of Sr is wide enough to take in part of the neighbours' states, so its weight in the filled states can be too high.", "The remaining notes are on the crystal's structure and ground state.", "In a wide-gap oxide of Ti, V, Nb, Ta, Mo or W, the gap in r²SCAN is typically 0 to 15% below the measured edge of absorption, by our tests."], "structure": {"cell": {"a": 8.558, "c": 23.295}, "sites": [["Sr", "3a", 0, 0, 0], ["Ti", "6c", 0, 0, 0.1465], ["Ti", "6c", 0, 0, 0.3551], ["As", "18f", 0.002, 0.2814, 0.748], ["O", "18f", 0.0138, 0.821, 0.1889], ["O", "18f", 0.0237, 0.1866, 0.0883], ["O", "18f", 0.087, 0.2161, 0.399], ["O", "18f", 0.0934, 0.2154, 0.6962]], "relaxed_in": "r²SCAN", "starting_structure": "a guess, made by putting other elements into another crystal's structure, and relaxing or resizing it with learned potentials"}, "values": {"filled_shells": {"Ti 3d": {"electrons_per_atom": 1.9, "centre_eV": -3.18, "lower_mark_eV": -6.2, "upper_mark_eV": -1.2}, "As 4s": {"electrons_per_atom": 0.5, "centre_eV": -8.22, "lower_mark_eV": -8.5, "upper_mark_eV": -7.4}, "As 4p": {"electrons_per_atom": 1.1, "centre_eV": -4.52, "lower_mark_eV": -5.3, "upper_mark_eV": -2.0}, "O 2p": {"electrons_per_atom": 4.9, "centre_eV": -2.12, "lower_mark_eV": -5.5, "upper_mark_eV": -0.3}}, "shares_within_0.3_eV_of_the_valence_band_top_percent": {"O 2p": 97, "Ti 3d": 1, "the rest": 1}, "shares_within_0.3_eV_of_the_conduction_band_bottom_percent": {"Ti 3d": 78, "O 2p": 12, "As 4p": 3, "As 4s": 3, "the rest": 4}, "shares_of_the_highest_filled_state_percent": {"O 2p": 98, "Ti 3d": 1, "the rest": 1}, "shares_of_the_lowest_empty_state_percent": {"Ti 3d": 77, "O 2p": 11, "As 4s": 5, "As 4p": 2, "the rest": 5}}, "ground_state": {"method": "r²SCAN", "program": "our DFT code", "energy_above_hull_meV_per_atom": 0, "magnetic_order": "none"}, "run_times": {"this_property": ["Our DFT code, r²SCAN single point with density of states, 2 runs (35 atoms, 4×4×4 k-mesh, 8×8×8 k-mesh for the density of states): 59 to 69 s each on 16 vCPUs (AMD EPYC).", "Of these, the runs added for the analysis of the shells (methods run: r²SCAN) used 18 vCPU-minutes.", "Of these, the runs added for the analysis of the band edges (methods run: r²SCAN) used 16 vCPU-minutes.", "A calculation may also rest on runs that weren't added for it."]}}